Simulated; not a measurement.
{"material": "P4/nmm ZrSiS(001) on I4₁/a CaMoO₄(001)", "family": "metals on semiconductors and insulators", "design": {"substrate": "CaMoO4", "film": "ZrSiS", "fit": 1}, "method": "One abrupt interface between two stoichiometric slabs in vacuum, at 0 K, with the film strained to the substrate. Indices are on the axes of each space group's standard setting. Each crystal was relaxed beforehand in r²SCAN+rVV10 in VASP. The learned potential PET-MAD ranked its faces and endings, and with D3 chose the arrangement, and but for magnetic metals and some other magnets set the film's thinning and inner displacements and each slab's far face, which DFT holds as they are. r²SCAN+rVV10 in our DFT code (PAW, 480 eV, dipole correction) relaxed up to 6 Å on each side of the interface, and the same atoms of each slab alone, for up to three pairs of endings. The values are those of the pair with the highest work of separation less the cost of its two cuts, which is the potential's less what the bare slabs gain in DFT. Band edges are those of the unstrained bulk crystals in HSE06, plus any spin–orbit shift from r²SCAN in VASP, lined up by the atoms' potentials in each slab's middle, and followed to the interface along any field there.", "check_against_measurements": {"summary": "The barriers were compared with published measurements on 249 pairs, whatever face was measured and with a pair's two barriers related by its measured gap, and were 0.45 eV off for electrons and 0.53 for holes (root mean square), with the largest misses on wide gaps. Their differences between two substrates under one metal beat predicting none, though for electrons only narrowly without the gaps of over 5 eV, but those between two metals on one substrate didn't: they were 0.44 eV off against 0.38, though 70% of those measured at 0.2 eV or more had the right sign. The works were compared with those of 62 pairs, mostly from liquid drops on ceramics or glass and then raised by 28% (the median by which the solid metals' calculated surface energies exceed their liquids' measured surface tensions), and were 0.76 J/m² too high on average, most of all on nitrides, SiC and diamond, and their differences were worse than predicting none (1.04 against 0.54 J/m²). The dipole is unchecked. Where two metals' barriers were calculated to differ by 0.65 eV or more, the measured difference was typically a third of that, so a ranking of metals is the calculation's, and may not hold in real contacts. The 25 electron barriers that were calculated at 0.6 eV or less, with 1.5 eV or more for holes, were 0.5 eV too low on average. About a fifth of the library was added after this comparison: most of its magnets, ordered alloys and semimetals, every crystal of over 24 atoms, and those with Pr, Nd or a noble gas. Eleven electron barriers with those metals, seven of them Cr's, were then 0.77 eV off, or 0.43 without Cr on BN, which was 2.2 eV too low. Three more were stopped unfinished.", "properties": {"electron barrier": {"bar": "missed, with an error in a change of substrate of 0.63 eV, against a bar of 0.40 and 1.31 for predicting no change", "least_change_taken_as_resolved": "0.65 eV"}, "hole barrier": {"bar": "missed, with an error in a change of substrate of 0.80 eV, against a bar of 0.40 and 1.71 for predicting no change", "least_change_taken_as_resolved": "0.8 eV"}}, "failed": {"a barrier's change between two metals on one substrate": "an error of 0.44 eV, against a bar of 0.40 and 0.38 for predicting no change", "work of separation": "an error in a change of 1.04 J/m², against a bar of 0.45 and 0.54 for predicting no change"}}, "known_limit": "Against measurements of liquid metals on crystals with a gap, this method's works of separation did worse than predicting no change. They are those of ideal, clean faces, and can be many times the measured ones, above all on diamond, SiC and nitrides. Our DFT code often warns that a k-mesh, which is shifted off Γ, lacks the crystal's symmetry. For 107 bulk crystals with that warning, the HSE06 gaps were within 0.1 eV of VASP's. Its effect on the slabs is untested.", "warnings": ["Nothing tests how far the two crystals would react in time, or whether this interface could be grown. Other faces, endings or oxygen contents can give very different values."], "caution": "Some of these results are doubtful; see the notes after them.", "substrate": {"formula": "CaMoO4", "space_group": "I4_1/a", "lattice_lengths_A": [5.209, 5.209, 11.305], "face": "(001)", "cells_in_the_ending": 1, "outer_planes_before_relaxing": "O₂, CaMo at 1.0 Å, O₂ at 1.9 Å, O₂ at 2.8 Å", "on_the_relaxed_bare_face": "each element's outermost atom lies at a depth of 0.0 Å for O, 1.0 Å for Mo and 1.0 Å for Ca", "hse06_gap_eV": 4.82, "r2scan_rvv10_gap_without_spin_orbit_coupling_eV": 3.75, "spin_orbit_coupling_included": true, "bare_ionisation_energy_eV": 8.49, "bare_electron_affinity_eV": 3.67}, "film": {"formula": "ZrSiS", "space_group": "P4/nmm", "lattice_lengths_A": [3.544, 3.544, 8.116], "face": "(001)", "cells_in_the_ending": 1, "outer_planes_before_relaxing": "S, Zr at 0.9 Å", "on_the_relaxed_bare_face": "each element's outermost atom lies at a depth of 0.0 Å for S, 0.9 Å for Zr and 3.1 Å for Si", "note": "The lattice lengths are the unstrained crystal's, and the bare levels the strained film's.", "bare_work_function_eV": 4.86}, "fit": "2 cells of ZrSiS(001) on 1 of CaMoO₄(001), with [1-10] along [100], in 27.1 Å² and 66 atoms; the film is strained by +3.9% and +3.9% in the plane and −2.3% along its normal", "values": {"electron_barrier_eV": 0.58, "hole_barrier_eV": 4.24, "work_of_separation_J_per_m2": 1.15, "shortest_distance_across_A": 2.27, "interface_dipole_eV": 0.6}, "standard_errors": {}, "definitions": {"electron_barrier_eV": "The substrate's conduction edge less the Fermi level.", "hole_barrier_eV": "The Fermi level less the substrate's valence edge.", "work_of_separation_J_per_m2": "The energy to part the interface into two relaxed slabs, with the film still strained.", "shortest_distance_across_A": "The shortest distance between an atom of the substrate and one of the film.", "interface_dipole_eV": "How far joining raises the film's levels against the substrate's, from where a common vacuum level puts them."}, "search": ["the learned potential PET-MAD, with D3's dispersion, relaxed 32 placings, and has a work of separation of 1.19 J/m² for this one", "CaMoO₄ ends, before relaxing and in one cell of its face, in O₂, CaMo at 1.0 Å, O₂ at 1.9 Å, O₂ at 2.8 Å", "ZrSiS ends, before relaxing and in one cell of its face, in S, Zr at 0.9 Å"], "other_endings": [], "bonding": "shortest distance across 2.27 Å (Zr–O, the film's atom first); contacts within 1.17 times their covalent radii and 0.7 Å of both atoms' shortest: Zr–O 7.4 per nm² at 2.27 Å, S–Mo 7.4 per nm² at 2.98–2.99 Å, S–Ca 7.4 per nm² at 3.07–3.08 Å", "structure": {"cell_A": [[5.209, 0.0, 0.0], [0.0, 5.209, 0.0], [0.0, 0.0, 48.0]], "symbols": "O O Ca Mo O O O O Ca Mo O O O O Ca Mo O O O O Ca Mo O O O O Ca Mo O O O O Ca Mo O O O O Ca Mo O O S Zr Si Si Zr S S Zr Si Si Zr S S Zr Si Si Zr S S Zr Si Si Zr S", "substrate_atoms": 42, "positions_from_the_learned_potential_A": [[0.88, 4.06, 6.87], [4.33, 1.16, 6.87], [2.6, 2.6, 7.9], [5.21, 0.0, 7.84], [3.92, 4.32, 8.75], [1.28, 0.89, 8.75], [1.26, 3.45, 9.68], [3.96, 1.76, 9.68], [2.6, 0.0, 10.62], [5.21, 2.6, 10.62], [4.41, 3.85, 11.6], [0.8, 1.36, 11.6], [3.4, 1.34, 12.5], [1.81, 3.87, 12.5], [0.0, 0.0, 13.47], [2.6, 2.6, 13.47], [1.34, 1.81, 14.44], [3.87, 3.4, 14.44], [3.87, 0.8, 15.33], [1.34, 4.41, 15.33], [0.0, 2.6, 16.3], [2.6, 0.0, 16.3], [1.81, 1.26, 17.27], [3.4, 3.95, 17.27], [0.8, 3.95, 18.16], [4.41, 1.26, 18.16], [2.6, 2.6, 19.13], [0.0, 0.0, 19.13], [3.95, 4.41, 20.09], [1.26, 0.8, 20.09], [1.28, 3.4, 21.04], [3.93, 1.81, 21.04], [2.6, 5.21, 21.92], [5.21, 2.6, 21.97], [4.4, 3.88, 22.92], [0.81, 1.32, 22.92], [3.45, 1.41, 23.92], [1.76, 3.79, 23.93], [5.21, 5.2, 24.71], [2.61, 2.6, 24.92], [1.4, 1.55, 25.79], [3.82, 3.63, 25.79], [3.92, 3.89, 41.13], [1.31, 3.89, 40.25], [0.01, 5.2, 38.12], [0.01, 2.59, 38.12], [3.92, 3.89, 35.98], [1.31, 3.89, 35.15], [3.92, 3.89, 33.21], [1.31, 3.89, 32.37], [0.01, 5.19, 30.23], [0.01, 2.59, 30.24], [3.91, 3.86, 28.06], [1.28, 3.99, 27.26], [1.31, 1.29, 41.13], [3.92, 1.29, 40.25], [2.62, 2.59, 38.12], [2.62, 5.19, 38.12], [1.31, 1.29, 35.98], [3.92, 1.29, 35.15], [1.31, 1.29, 33.21], [3.92, 1.29, 32.37], [2.61, 2.59, 30.23], [2.62, 5.2, 30.24], [1.32, 1.33, 28.06], [3.95, 1.19, 27.26]], "relaxed_positions_A": [[0.88, 4.06, 6.87], [4.33, 1.16, 6.87], [2.6, 2.6, 7.9], [5.21, 0.0, 7.84], [3.92, 4.32, 8.75], [1.28, 0.89, 8.75], [1.26, 3.45, 9.68], [3.96, 1.76, 9.68], [2.6, 0.0, 10.62], [5.21, 2.6, 10.62], [4.41, 3.85, 11.6], [0.8, 1.36, 11.6], [3.4, 1.34, 12.5], [1.81, 3.87, 12.5], [0.0, 0.0, 13.47], [2.6, 2.6, 13.47], [1.34, 1.81, 14.44], [3.87, 3.4, 14.44], [3.87, 0.8, 15.33], [1.34, 4.41, 15.33], [0.0, 2.6, 16.3], [2.6, 0.0, 16.3], [1.81, 1.26, 17.27], [3.4, 3.95, 17.27], [0.8, 3.95, 18.16], [4.41, 1.26, 18.16], [2.6, 2.6, 19.13], [0.0, 0.0, 19.13], [3.95, 4.41, 20.09], [1.26, 0.8, 20.09], [1.27, 3.4, 21.0], [3.94, 1.81, 21.0], [2.61, 5.21, 21.97], [5.21, 2.6, 21.96], [4.42, 3.89, 22.89], [0.79, 1.31, 22.89], [3.44, 1.43, 23.89], [1.77, 3.77, 23.9], [5.21, 5.21, 24.7], [2.61, 2.6, 24.94], [1.39, 1.53, 25.76], [3.83, 3.66, 25.75], [3.91, 3.9, 41.13], [1.31, 3.9, 40.25], [0.01, 5.2, 38.11], [0.01, 2.59, 38.12], [3.92, 3.89, 35.98], [1.31, 3.89, 35.15], [3.91, 3.9, 33.21], [1.31, 3.9, 32.37], [0.01, 5.2, 30.2], [0.01, 2.59, 30.2], [3.91, 3.86, 28.01], [1.28, 3.98, 27.22], [1.31, 1.29, 41.13], [3.92, 1.29, 40.25], [2.61, 2.59, 38.11], [2.61, 5.2, 38.12], [1.31, 1.29, 35.98], [3.91, 1.29, 35.15], [1.31, 1.29, 33.21], [3.92, 1.29, 32.37], [2.61, 2.59, 30.2], [2.61, 5.2, 30.2], [1.32, 1.32, 28.01], [3.94, 1.21, 27.22]], "largest_force_eV_per_A": 0.025}, "notes_on_the_results": {"warnings": ["ZrSiS has few states at its Fermi level, which its faces, strain or doping can therefore move, and it's calculated without spin–orbit coupling."]}, "run_times": ["structure search with the learned potential PET-MAD and D3 (66 atoms): 96 s on 16 vCPUs (Intel Xeon).", "r²SCAN+rVV10 potentials and edges of a bulk crystal in our DFT code (12 atoms): 6 s on 16 vCPUs (AMD EPYC).", "HSE06 band edges of a bulk crystal in our DFT code (12 atoms): 10 s on 16 vCPUs (AMD EPYC).", "r²SCAN+rVV10 relaxation of a slab in our DFT code, 3 runs (24 to 66 atoms): 27 to 142 s each on 16 vCPUs (AMD EPYC, Intel Xeon).", "r²SCAN+rVV10 single point of a slab in our DFT code (66 atoms): 257 s on 60 vCPUs (AMD EPYC).", "r²SCAN+rVV10 single point of a slab in our DFT code, 2 runs (24 to 42 atoms): 46 to 200 s each on 16 vCPUs (AMD EPYC, Intel Xeon)."]}